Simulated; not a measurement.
{"material": "amorphous Si₄₈Mg₃₉Ta₁₃ oxide", "family": "silicate, aluminate and oxynitride glasses", "design": {"Al": 0, "Mg": 39, "Sr": 0, "La": 0, "Y": 0, "Sc": 0, "Ta": 13, "Ti": 0, "nitrogen": 0}, "nominal_atomic_percent": {"Si": 17.94, "Mg": 14.58, "Ta": 4.86, "O": 62.62}, "method": "One small cell of this glass, which a learned potential quenched from the melt. r²SCAN in the DFT code relaxed the atoms without spin, in a cell whose volume the potential had set, and HSE06 was run on the result. A gap lies between a cell's highest filled and lowest empty levels at Γ, so tail and defect states count. The formation energy is from the elements' crystals and O₂ and N₂ molecules, with no correction. The quench is many orders of magnitude faster than any real melt's, and the glass has no hydrogen or pores, so a deposited film may be denser or lighter. This composition may crystallise or unmix when it is really melted.", "check_against_measurements": "None of these values has been checked against measurements.", "atoms_in_the_cell": {"Mg": 12, "O": 50, "Si": 14, "Ta": 4}, "shows_crystalline_order": false, "formation_energy_ev_per_atom": -2.927, "r2scan_gap_ev": 4.509, "hse06_gap_ev": 5.698, "relaxation": {"converged": true, "steps": 8, "energy_change_ev": -0.145, "largest_force_left_ev_per_angstrom": 0.024}, "structure_from_the_learned_potential": {"cubic_cell_side_angstrom": 10.231, "positions_angstrom": {"Mg": [[1.421, 7.991, 0.157], [3.631, 0.561, 10.019], [7.89, 0.524, 5.929], [7.829, 6.0, 4.635], [8.575, 6.355, 9.648], [3.616, 6.569, 2.587], [9.543, 5.398, 1.907], [5.57, 5.234, 7.533], [2.939, 4.356, 5.554], [5.745, 0.47, 7.914], [0.544, 1.913, 6.173], [5.544, 9.418, 2.214]], "O": [[9.799, 5.66, 8.164], [6.434, 6.958, 5.386], [7.607, 1.22, 7.809], [1.432, 4.458, 4.138], [4.199, 0.176, 3.73], [2.047, 9.927, 5.293], [5.97, 3.397, 0.002], [4.294, 8.586, 5.56], [9.582, 9.767, 0.897], [9.815, 0.159, 6.092], [6.884, 4.391, 3.884], [7.817, 1.938, 4.606], [5.055, 2.718, 3.424], [4.809, 7.846, 1.299], [3.377, 3.916, 0.505], [0.514, 1.846, 4.256], [4.685, 0.85, 1.434], [2.522, 6.445, 0.894], [9.793, 7.181, 0.925], [4.132, 1.723, 8.54], [8.451, 2.716, 9.815], [2.023, 7.05, 3.678], [4.513, 3.741, 6.765], [6.533, 9.43, 6.542], [0.934, 4.448, 1.36], [10.21, 9.341, 3.604], [4.21, 5.187, 4.225], [9.471, 3.06, 7.374], [5.259, 7.261, 7.648], [1.686, 5.704, 6.471], [5.187, 5.028, 1.94], [8.033, 4.976, 0.741], [7.451, 4.853, 7.707], [1.422, 7.51, 8.552], [7.19, 7.672, 9.765], [7.377, 2.615, 1.987], [9.358, 6.665, 3.464], [2.716, 2.243, 2.704], [0.326, 7.869, 5.701], [4.978, 5.686, 9.555], [1.81, 4.916, 9.017], [2.267, 2.649, 6.582], [9.258, 5.163, 5.681], [4.274, 0.989, 6.181], [10.136, 1.048, 8.989], [0.464, 1.845, 1.291], [9.284, 3.794, 3.116], [7.401, 8.862, 2.524], [4.919, 9.465, 9.246], [1.829, 10.012, 0.15]], "Si": [[5.282, 4.317, 3.442], [8.926, 4.648, 7.166], [2.114, 4.965, 0.382], [1.206, 6.054, 8.009], [5.708, 8.064, 6.26], [7.883, 3.037, 3.488], [8.852, 1.936, 8.494], [0.478, 9.404, 5.183], [3.653, 10.017, 5.242], [4.144, 1.545, 2.769], [4.877, 4.488, 0.409], [0.419, 0.603, 0.265], [7.491, 3.46, 0.605], [3.758, 2.327, 7.108]], "Ta": [[0.759, 6.257, 4.701], [9.161, 8.504, 2.263], [0.92, 2.884, 2.869], [5.399, 7.692, 9.689]]}}, "structure_relaxed_by_dft": {"cubic_cell_side_angstrom": 10.231, "positions_angstrom": {"Mg": [[1.408, 7.962, 0.122], [3.62, 0.542, 10.017], [7.896, 0.519, 5.937], [7.842, 6.02, 4.599], [8.48, 6.316, 9.588], [3.627, 6.57, 2.554], [9.557, 5.379, 1.862], [5.589, 5.183, 7.626], [2.937, 4.357, 5.559], [5.748, 0.472, 7.924], [0.536, 1.93, 6.186], [5.583, 9.412, 2.212]], "O": [[9.854, 5.712, 8.166], [6.464, 7.062, 5.278], [7.603, 1.262, 7.803], [1.423, 4.471, 4.11], [4.261, 0.152, 3.75], [2.05, 9.959, 5.25], [5.96, 3.388, 10.208], [4.273, 8.583, 5.625], [9.536, 9.77, 0.895], [9.83, 0.163, 6.087], [6.875, 4.387, 3.892], [7.786, 1.912, 4.586], [5.038, 2.707, 3.422], [4.812, 7.85, 1.31], [3.375, 3.894, 0.507], [0.468, 1.878, 4.273], [4.677, 0.828, 1.439], [2.523, 6.429, 0.872], [9.783, 7.166, 0.883], [4.122, 1.73, 8.559], [8.449, 2.715, 9.853], [2.05, 7.07, 3.679], [4.514, 3.743, 6.791], [6.524, 9.443, 6.557], [0.926, 4.423, 1.3], [10.181, 9.323, 3.609], [4.195, 5.177, 4.202], [9.459, 3.091, 7.401], [5.329, 7.218, 7.632], [1.706, 5.719, 6.444], [5.192, 5.016, 1.933], [7.998, 4.976, 0.749], [7.505, 4.963, 7.839], [1.534, 7.526, 8.522], [7.159, 7.722, 9.796], [7.333, 2.612, 1.993], [9.407, 6.657, 3.446], [2.687, 2.165, 2.745], [0.347, 7.88, 5.69], [4.979, 5.681, 9.572], [1.874, 4.927, 8.978], [2.261, 2.662, 6.58], [9.225, 5.173, 5.695], [4.26, 0.992, 6.206], [10.123, 1.06, 8.997], [0.444, 1.802, 1.336], [9.268, 3.771, 3.083], [7.412, 8.767, 2.552], [4.911, 9.452, 9.235], [1.798, 10.0, 0.147]], "Si": [[5.28, 4.309, 3.437], [8.944, 4.699, 7.205], [2.116, 4.947, 0.353], [1.263, 6.078, 7.99], [5.724, 8.066, 6.256], [7.868, 3.023, 3.485], [8.843, 1.965, 8.516], [0.492, 9.413, 5.178], [3.666, 10.022, 5.259], [4.135, 1.519, 2.786], [4.869, 4.476, 0.414], [0.395, 0.596, 0.28], [7.462, 3.46, 0.615], [3.743, 2.336, 7.124]], "Ta": [[0.78, 6.278, 4.68], [9.17, 8.482, 2.242], [0.901, 2.894, 2.889], [5.378, 7.691, 9.685]]}}, "run_times": ["a learned potential's quench at 7 K/ps in LAMMPS, 4 melts to a run, 4 runs (399 to 402 atoms): 3,949 to 3,991 s each on 4 vCPUs (AMD EPYC).", "a learned potential's quench of 6 small cells in LAMMPS (80 atoms): 281 s on 4 vCPUs (Intel Xeon).", "r²SCAN relaxation, 6 runs (78 to 83 atoms): 25 to 115 s each on 16 vCPUs (AMD EPYC, Intel Xeon).", "r²SCAN single point, 6 runs (78 to 83 atoms): 6 to 27 s each on 16 vCPUs (AMD EPYC, Intel Xeon).", "HSE06 single point, 6 runs (78 to 83 atoms): 13 to 38 s each on 16 vCPUs (AMD EPYC, Intel Xeon)."]}